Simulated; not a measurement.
{"reaction": "Si(CH3)4 + SiHCl → CH3SiHClSi(CH3)2CH3", "what": "Insertion in the gas: SiHCl inserts into the Si–CH3 bond.", "about": "One reaction of two uncharged molecules in the gas. The first is a precursor for atomic layer or chemical vapour deposition, a fragment of one or the product of its earlier exchanges, and the other a co-reactant, etchant, by-product or radical that it may meet. Such reactions run where doses overlap, and are only analogues of those on a surface. The reaction was listed by rule, so the same pair may react faster in another way, and its molecules may never have been made. Each is taken as a monomer, though some, such as BH3 and many of Al's, dimerise. Formulas show which atoms are joined, and no multiple bonds.", "method": {"program": "PySCF 2.15.1, in Gaussian basis sets with density fitting. Elements beyond Kr have scalar-relativistic core potentials, and lighter ones no relativity.", "search": "The learned potential OrbMol-v2 searched each molecule's shapes, conformers and spins. It sought the path from random guesses with the bonds half made, and by drawing the free molecules together, and followed each saddle down on both sides. Isomers of one complex are taken to interconvert freely.", "structures": "The lowest few forms of each molecule and the lowest path's saddles were relaxed in ωB97X-D3(BJ), in def2-TZVP with def2-SVP on C and H. So were that path's intermediates, and the reactants' complex and the deepest one where the potential binds them by over 34 kJ/mol, in one whole spin. That functional also gave the harmonic vibrations (by finite differences), the dipoles, the Mayer bond orders and the Hirshfeld charges, whose free atoms are spherical, spin-restricted Hartree–Fock ones.", "energies": "Single points on those structures in def2-TZVPD, with no counterpoise correction. ωB97M-V is the main method, and each molecule has the spin that is lowest in it. Open shells are unrestricted, and so is a singlet saddle, pair's complex or molecule with a partly filled d shell, where ωB97X-D3(BJ) finds that lower. Those states were tested for stability only in that functional, from which the others start. The d⁰ molecules of Cr, Ru and Os were tested too, unless a doubt says otherwise, but are taken as open shells only where all four functionals prefer that by 8 kJ/mol or more, since exact exchange favours it. Other singlet molecules are restricted and untested. r²SCAN has no exact exchange, and usually puts barriers too low. Spin–orbit coupling is left out, but for the levels of free O, OH and halogen atoms, which are from separate first-order PBE0 runs in our DFT code.", "CCSD(T)": "On restricted Hartree–Fock orbitals with a frozen core, in def2-TZVPP, plus MP2's change on going to def2-QZVPP. It isn't extrapolated to a complete basis. Transition metals' outer s and p shells, and the d shells of Ga to Br and In to I, are correlated in these valence bases with no counterpoise correction, which overbinds their saddles and complexes (by up to 26 kJ/mol, or 39%, in a few tests in MP2).", "thermal_terms": "Ideal gases at 1 bar, of rigid rotors with unscaled harmonic vibrations, each in one conformer. The entropy of modes under about 100 cm⁻¹ is damped by Grimme's formula. All the methods share these terms.", "rates": "Transition-state theory from the free reactants over each saddle, with Eckart's tunnelling. That is in series with their meeting, as hard spheres 5 Å across, and with the products' parting, by detailed balance with such a meeting (or for a single product, with its falling apart at kT/h). They're forward rates, in the limit of high pressure, with any complex in a steady state. An error of 10 kJ/mol changes one eightfold at 300 °C. The shared entropies' error can be tenfold too, and isn't in the spread."}, "known_errors": ["Against measurements on small molecules, ωB97M-V missed three of our five marks. Its reaction enthalpies are off by 7 kJ/mol on average (8%) in 27 cases with no transition metal, which passed, and by 20 (24%) in 14 with one, which missed. Its 16 rates of abstraction are off threefold on average, which passed. Its 12 other rates are off twentyfold, and their changes between like cases by 106%, which missed. The worst are its only two of transition metals: Ti(NMe2)4 with NH3 is ten million times too slow, for no known reason, and Fe(CO)4 with H2, which changes spin, 20,000 times too fast. Its 20 activation energies are off by 7 kJ/mol (42%), which missed. In that order CCSD(T), which lacks that Ti case, is off by 6%, 16%, elevenfold, eightfold and 21%. Four more cases have no calculated rate. Nearly all the rates are of silanes and germanes, and none is of Mo, W, Ru, Rh or Ir, nor of an exchange between centres, a silylation, an addition to an oxo or a transfer of O.", "In 47 random cases with a rate, most of them small, a separate search from other random starts gave one over ten times higher in 1 (2%), by 300,000 times, and over ten times lower in 2.", "DFT refines only the potential's lowest saddle for a stage, unless that fails. "], "molecules": {"Si(CH3)4": {"spin": "singlet", "reacting_bonds": ["Si–C 1.88 Å, order 1.12"], "charges_e": ["Si +0.39"], "dipole_D": 0.0, "symmetry_number": 12}, "SiHCl": {"spin": "singlet", "dipole_D": 1.05, "symmetry_number": 1}, "CH3SiHClSi(CH3)2CH3": {"spin": "singlet", "reacting_bonds": ["Si–Si 2.33 Å, order 0.90", "Si–C 1.87 Å, order 1.13"], "charges_e": ["Si +0.28", "Si +0.25"], "dipole_D": 2.4, "symmetry_number": 1}}, "the_parted_bond_in_the_product": "Si–C 3.53 Å, order 0.00", "reaction_enthalpy_at_298_K_kJ_mol": {"ωB97M-V": -178.3, "PW6B95-D3(BJ)": -191.0, "PBE0-D3(BJ)": -207.9, "r²SCAN-D4": -207.1, "CCSD(T)": -186.2, "range": "29.6 kJ/mol, 15% of their mean size", "signs": "agree"}, "of_which_zero_point_kJ_mol": 10.6, "reaction_entropy_at_298_K_J_mol_K": -140.9, "ωB97M-V_reaction_free_energy_at_1_bar_kJ_mol": {"100 °C": -125.0, "200 °C": -109.8, "300 °C": -94.6, "400 °C": -79.5}, "paths": [{"whole_spin": "singlet", "tries": 128, "path": "The lowest found. A lower one may exist.", "stages": [{"saddle_between": "the reactants' complex and the product, by descents on the potential, whose saddle is like this one", "imaginary_mode_cm-1": "342i", "enthalpy_over_the_free_reactants_at_298_K_kJ_mol": {"ωB97M-V": 70.8, "PW6B95-D3(BJ)": 55.4, "PBE0-D3(BJ)": 44.8, "r²SCAN-D4": 42.8, "CCSD(T)": 73.0, "range": "30.2 kJ/mol, 53% of their mean size", "signs": "agree"}, "of_which_zero_point_kJ_mol": 9.0, "entropy_at_298_K_J_mol_K": -165.0, "parting": ["Si–C 2.19 Å, order 0.53"], "forming": ["Si–Si 2.42 Å, order 0.69", "Si–C 2.17 Å, order 0.64"], "charge_on_the_first_reactants_atoms_e": 0.12, "structure_Å": "C 0.00 0.00 0.00; H 0.32 0.23 1.03; H -0.58 0.86 -0.37; H 0.91 -0.09 -0.62; Si -1.01 -1.60 0.09; C 0.20 -2.89 0.69; H 0.65 -3.42 -0.17; H -0.31 -3.64 1.30; H 1.02 -2.43 1.27; C -1.28 -1.47 -2.08; H -1.67 -0.44 -2.06; H -0.18 -1.46 -2.19; H -1.65 -1.93 -3.00; C -2.47 -1.13 1.17; H -2.81 -1.99 1.76; H -2.20 -0.30 1.85; H -3.32 -0.79 0.55; Si -2.32 -3.15 -1.21; H -3.56 -2.75 -1.96; Cl -1.42 -4.57 -2.48"}]}], "rates": {"°C": [100, 200, 300, 400], "log10_rate_constant_cm3_per_molecule_and_s": {"ωB97M-V": [-25.0, -22.7, -21.3, -20.2], "PW6B95-D3(BJ)": [-22.8, -21.1, -19.9, -19.0], "PBE0-D3(BJ)": [-21.3, -19.9, -18.9, -18.2], "r²SCAN-D4": [-21.1, -19.7, -18.7, -18.0], "CCSD(T)": [-25.3, -23.0, -21.5, -20.4], "range": [4.2, 3.3, 2.8, 2.4]}, "ωB97M-V_log10_chance_per_collision": [-15.5, -13.4, -11.9, -10.9], "ωB97M-V_limited_at_300_°C_by": "a saddle", "ωB97M-V_tunnelling_factor_at_the_highest_saddle": [1.1, 1.0, 1.0, 1.0]}, "doubts": ["A single product has to lose its energy in collisions, so at a reactor's low pressure the rate can be far lower, or the product may fall apart in another way."], "run_times": ["search over shapes, conformers and spins, with the learned potential OrbMol-v2, 3 runs (3 to 20 atoms): 14 to 55 s each on 4 vCPUs (AMD EPYC).", "ωB97X-D3(BJ) relaxations and vibrations, and single points in four functionals, in PySCF, 2 runs (17 to 20 atoms): 282 to 869 s each on 8 vCPUs (AMD EPYC).", "ωB97X-D3(BJ) relaxations and vibrations, and single points in four functionals, in PySCF (3 atoms): 33 s on 4 vCPUs (AMD EPYC).", "search for a reaction's path, with the learned potential OrbMol-v2, 2 runs (20 atoms): 650 to 792 s each on 16 vCPUs (AMD EPYC).", "ωB97X-D3(BJ) saddle search and vibrations, and single points in four functionals, in PySCF (20 atoms): 1,067 s on 8 vCPUs (AMD EPYC).", "CCSD(T) in a triple-zeta basis, and MP2 in that and a quadruple-zeta one, in PySCF, 2 runs (20 atoms): 2,672 to 5,902 s each on 32 vCPUs (AMD EPYC, Intel Xeon).", "CCSD(T) in a triple-zeta basis, and MP2 in that and a quadruple-zeta one, in PySCF (17 atoms): 1,135 s on 16 vCPUs (AMD EPYC).", "CCSD(T) in a triple-zeta basis, and MP2 in that and a quadruple-zeta one, in PySCF (3 atoms): 40 s on 4 vCPUs (AMD EPYC)."]}